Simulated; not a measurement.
{"formula": "FrFeTe2", "space_group": "Immm", "property": "relaxed structure and formation energy", "method": {"name": "r²SCAN+rVV10", "program": "dft", "known_error": "On compounds with a large volume per atom in our tests, it missed measured formation enthalpies by 0.06 eV per atom and volumes by 1.7% on average."}, "notes": ["DFT took every step of the relaxation. No distortion of lower symmetry was looked for, except any that an order of spins or orbitals brings, so the crystal may be unstable against one.", "The values with spin–orbit coupling rest on a further run, with no atom moved and the spins started along c. All the others leave it out.", "The hull is built from a list of measured and predicted phases of these elements, in the same method. Most of those were relaxed by a learned potential and then loosely by DFT, which in a few left the potential's cell as it was.", "A label such as Te1 counts that element's sites, in the structure's order.", "Our list of phases has no other structure of this formula, so none was compared.", "Nearly all the compounds of Fr from which the hull is built are copies of like elements' compounds, so a missing competing phase is likelier than usual.", "Francium has no stable isotope, so this crystal is radioactive.", "r²SCAN's large moments can open a gap in a chalcogenide or pnictide of Fe, Co or Ni that is really a metal, as FeSe is, though a real gap may also be over twice as wide.", "r²SCAN+rVV10 can choose the wrong magnetic order, or give one to a crystal that really has none."], "values": {"formation_energy_eV_per_atom": -0.64, "energy_above_hull_meV_per_atom": 0, "band_gap_eV": 0.79, "gap_is_direct": false, "least_direct_gap_eV": 1.01, "density_g_per_cm3": 5.77, "volume_Å3_per_atom": 38.42, "magnetic_order": "antiferromagnetic", "kind_of_order_is_decided_in_this_method": true, "net_moment_μB_per_formula_unit": 0.0, "formation_energy_with_spin_orbit_eV_per_atom": -0.639, "band_gap_with_spin_orbit_eV": 0.77, "dimensions_of_bonding": 3, "is_polar": false, "nearest_neighbours_Å": {"Fe–Te": 2.55, "Fr–Te": 3.75}, "neighbours": {"Fr": "8 Te (2 at 3.75, 2 at 3.96 and 4 at 4.18 Å) [2 more Te at 4.69 Å]", "Fe": "4 Te (2 at 2.55 and 2 at 2.56 Å) and 2 Fe at 3.04 and 3.08 Å [FeTe₄ tetrahedron]", "Te1": "2 Fe at 2.55 Å (73° apart) and 4 Fr at 4.18 Å", "Te2": "2 Fe at 2.56 Å (74° apart) and 4 Fr (2 at 3.75 and 2 at 3.96 Å)"}, "lowest_mixture_of_other_formulas": [{"formula": "FrFe2Te3", "space_group": "Cmcm", "share_of_atoms": 0.75, "formation_energy_eV_per_atom": -0.497, "structure_is_by_analogy": true}, {"formula": "Fr2Te2", "space_group": "Pbam", "share_of_atoms": 0.25, "formation_energy_eV_per_atom": -1.03, "structure_is_by_analogy": true}], "energy_above_that_mixture_meV_per_atom": -10}, "structure": {"cell": {"a": 6.121, "b": 7.926, "c": 12.669}, "sites": [["Fr", "4i", 0, 0, 0.3331], ["Fe", "4e", 0.2486, 0, 0], ["Te", "4g", 0, 0.2587, 0], ["Te", "4j", 0.5, 0, 0.1615]], "relaxed_in": "r²SCAN+rVV10", "before_relaxation": {"source": "a guess, made by putting other elements into another crystal's structure, with its cell estimated from like compounds, by learned potentials and a fit to DFT's volumes", "space_group": "Immm", "cell": {"a": 5.999, "b": 7.908, "c": 13.389}, "sites": [["Fr", "4i", 0, 0, 0.3306], ["Fe", "4e", 0.2478, 0, 0], ["Te", "4g", 0, 0.2675, 0], ["Te", "4j", 0.5, 0, 0.1585]]}}, "notes_on_the_results": {"notes": ["Through its 4 Te, Fe shares edges with 2 Fe. That count leaves out Fr.", "The formation energy is relative to bcc Fr (a calculated form, as the solid has never been made), ferromagnetic bcc Fe and trigonal Te.", "The relaxed crystal is itself among the listed phases, one built by analogy with a form of CsFeS₂.", "The band gap is indirect, from the zone-boundary point k = (0.5, 0, 0.5) to the zone-boundary point k = (0, 0, 1). The least direct gap lies at Γ. Here k is in the reciprocal axes of the conventional cell."]}, "run_times": {"relaxation_and_ground_state": ["r²SCAN+rVV10 single point, 6 runs (8 atoms): from 28 s (120 k-points, light settings) to 97 s (32 k-points, spin-polarised) on 4 vCPUs (Intel Xeon), summing to 6.4 min.", "r²SCAN+rVV10 single point, 9 runs (spin-polarised, light settings): from 12 s (16 atoms, 60 k-points) to 2.6 min (32 atoms, 48 k-points) on 16 vCPUs, summing to 6.3 min.", "r²SCAN+rVV10 relaxation, 7 runs (spin-polarised): from 70 s (8 atoms, 135 k-points, 2 steps) to 8.3 min (8 atoms, 135 k-points, 14 steps) on 16 vCPUs, summing to 32 min.", "r²SCAN+rVV10 single point with band energies, 3 runs (8 atoms, 135 k-points, spin-polarised): from 54 s (bands at 10 k-points) to 82 s (bands at 97 k-points) on 16 vCPUs (Intel Xeon), summing to 3.5 min.", "r²SCAN+rVV10 single point with band energies (8 atoms, 48 k-points, bands at 9 k-points, spin-polarised): 2.2 min on 4 vCPUs (Intel Xeon).", "r²SCAN+rVV10+SOC single point with band energies (8 atoms, 48 k-points, bands at 9 k-points): 60 s on 16 vCPUs (AMD EPYC).", "Together these used 12 vCPU-hours."]}}